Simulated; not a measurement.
{"subject": "a clean grain boundary", "material": "CoSi2 (fluorite)", "boundary": "Σ5 (430)/(100)[001] asymmetric tilt boundary", "method": "Plane-wave PAW DFT in our DFT code, at 0 K, without vibrations or spin–orbit coupling, with r²SCAN from a ferromagnetic start, as it made the boundary magnetic. The cell is a periodic bicrystal of 168 atoms, with two equivalent boundaries about 15 Å apart. r²SCAN relaxed its atoms (to 0.01 eV/Å, from a shaken start in place of the program's test for saddles) and its third vector, with the other two held at r²SCAN's bulk lattice. The boundary's energy is the bicrystal's excess over the perfect crystal, on the same k-points in the plane. The work of separation is the energy to part one boundary into two faces in the same repeat, so it has no plastic work and no larger reconstruction. The faces are as the cut leaves them, and may keep part of the boundary. r²SCAN relaxed the faces on a coarser mesh, and their energy is on the bicrystal's. The values in PBEsol and RPBE are single points on r²SCAN's structures, scaled evenly to each method's own bulk volume. The bicrystal's mesh has 54 k-points, a Gaussian smearing of 0.15 eV is extrapolated to none, and the smooth cutoff's middle is 510 eV in r²SCAN, 450 eV in PBEsol and 450 eV in RPBE. The search for lower electronic states was on for these energies.", "search": "Potentials only proposed the structures. 4,391 trials, many with annealing, varied the grains' slide and the boundary's number of atoms, in one coincidence cell alone, at the crystal's own composition. Most ran on the learned potential NEP89, and the learned potential PET-MAD ranked the best. The first two searches, which were independent, did not end on the same energy. r²SCAN relaxed 4 candidates, and this is the lowest that ended soundly, or the simplest within 0.003 J/m² plus 0.7% of it. The cut is the weakest that the potential found among 119 flat and wavy ones, with the two weakest compared in r²SCAN.", "lab_check": "Our energies of conducting compounds' boundaries have no lab check, as we found no usable measurement.", "our_tests": "These are of samples from all our crystals. Of 62 boundaries searched again, about three times as long and from other seeds, 4 fell by 3 to 5% in energy and no other by over 1%. In 30, grains 1.7 times as thick changed the energy by 1.3% on average (at most 6.5%), and the excess volume by 0.03 Å (10% of its mean). Relaxing 13 again, with no symmetry and the program's own tolerances and test for saddles, left 12 within 0.5%, while one grain of the other transformed. On six, VASP's r²SCAN was within 3% of our DFT code's in the work of separation, and in the energy within 4%, or 0.003 J/m² for a twin of 0.02.", "doubts": ["Its work of separation is an upper bound, as a larger repeat or a further search may find a weaker cut.", "In r²SCAN and RPBE the bicrystal is spin-polarised.", "Some of these results are doubtful; see the notes after them."], "geometry": {"disorientation_deg": 36.9, "lower_grain's_directions": {"x": "[001]", "y": "[3-40]"}, "r²SCAN_lattice_constants_A": [5.316, 5.316, 5.316], "in_series": ["the misorientation of the (310) twin, on other planes through [001], at 18.4° (the plane's inclination to (310))"]}, "boundary_energy_J_m2": {"r²SCAN": 1.024, "PBEsol": 0.952, "RPBE": 0.848}, "work_of_separation_J_m2": {"r²SCAN": 3.2, "PBEsol": 3.38, "RPBE": 2.52}, "agreement": "The methods agree on the sign of the boundary's energy, and span 17% of r²SCAN's value. The methods agree on the sign of the work of separation, and span 27% of r²SCAN's value.", "r²SCAN_plain_faces": {"about": "r²SCAN relaxed the perfect crystal's slab, 14 Å thick or more and in its smallest repeat, at the flat cut on this plane that the potential found weakest. Where the grains' planes differ, it's the mean of their two slabs. They weren't rebuilt, and here lie well above the faces that the boundary's own cut leaves. The work to those faces is the work of that cleaving less the boundary's energy.", "work_of_cleaving_the_perfect_crystal_J_m2": 4.7, "work_of_separation_to_those_faces_J_m2": 3.68}, "r²SCAN_form": {"about": "A bond joins unlike atoms within 2.88 Å, so any between like atoms go uncounted. An atom is disturbed if its nearest shells, of twelve or more atoms, lie, as a root mean square, over a tenth of the shortest bond from their places in either grain. A hole's radius is the distance from its middle to the nearest nucleus. Counts are for one boundary.", "excess_volume_A3_per_A2": 0.07, "repeat_in_coincidence_cells": 1, "repeat's_area_A2": 70.6, "the_boundary's_plane_is": "no mirror or glide plane", "disturbed_atoms_per_nm2": 49.5, "net_bonds_missing_per_nm2": 2.8, "bonds_cut_in_separation_per_nm2": 24.1, "shortest_distances_A": {"bicrystal": {"Co–Co": 2.6, "Co–Si": 2.18, "Si–Si": 2.36}, "bulk": {"Co–Co": 3.76, "Co–Si": 2.3, "Si–Si": 2.66}}, "roomiest_hole's_radius_A": {"bicrystal": 2.43, "bulk": 2.3}}, "r²SCAN_sites": {"about": "The 12 most disturbed of the boundary's unlike sites, and then the bulk's.", "columns": ["element", "height_over_the_boundary_A", "in_each_repeat", "bonds", "shortest_bond_A", "mean_bond_A", "voronoi_volume_A3", "bader_charge_e", "moment_muB"], "rows": [["Co", -0.48, 1, 10, 2.33, 2.51, 12.2, -0.52, 0.0], ["Co", -0.1, 1, 8, 2.32, 2.38, 10.6, -0.46, 0.46], ["Co", -0.05, 1, 8, 2.35, 2.39, 10.9, -0.43, 0.43], ["Si", -1.38, 2, 4, 2.26, 2.29, 13.3, 0.36, 0.0], ["Si", 1.22, 2, 3, 2.3, 2.32, 14.8, 0.33, 0.0], ["Co", -0.1, 1, 6, 2.28, 2.3, 12.6, -0.74, -0.01], ["Co", -0.71, 1, 8, 2.21, 2.29, 10.4, -1.12, 0.01], ["Si", 1.55, 2, 4, 2.18, 2.3, 12.6, 0.42, 0.02], ["Si", -0.68, 2, 4, 2.18, 2.29, 12.5, 0.48, 0.01], ["Si", -0.89, 2, 3, 2.23, 2.3, 14.1, 0.34, 0.0], ["Si", 1.31, 2, 3, 2.22, 2.31, 13.9, 0.32, 0.0], ["Co", -1.6, 1, 6, 2.29, 2.31, 12.5, -0.73, 0.0], ["Co", "bulk", null, 8, 2.3, 2.3, 10.6, -1.16, 0.0], ["Si", "bulk", null, 4, 2.3, 2.3, 13.5, 0.58, 0.0]]}, "r²SCAN_other_forms": [{"repeat_in_coincidence_cells": 1, "boundary_energy_J_m2": 1.197, "excess_volume_A3_per_A2": 0.25}, {"repeat_in_coincidence_cells": 1, "boundary_energy_J_m2": 1.226, "excess_volume_A3_per_A2": 0.08}], "r²SCAN_structure": {"about": "The relaxed bicrystal, in Cartesian Å. One boundary lies at z = 14.95, and the other at about -2.", "cell": [[5.316, 0.0, 0.0], [-2.658, 13.289, 0.0], [0.0, 1.393, 29.901]], "atoms": ["Si 2.61 1.78 0.33", "Si 0.05 1.78 0.33", "Co 3.99 3.67 0.58", "Si 2.67 5.58 0.90", "Si -0.01 5.58 0.90", "Co -1.33 7.47 0.94", "Si 2.63 9.31 1.18", "Si 0.03 9.31 1.18", "Co -1.33 11.14 1.43", "Si 2.64 12.99 1.82", "Si 0.02 12.99 1.82", "Co 1.33 1.54 2.16", "Si 0.01 3.42 2.46", "Si 2.65 3.42 2.46", "Co 1.33 5.31 2.70", "Si -0.02 7.18 2.90", "Si 2.68 7.18 2.90", "Co 1.33 9.06 3.02", "Si -0.02 10.90 3.37", "Si 2.68 10.90 3.37", "Co 1.33 12.73 3.66", "Si 2.67 1.31 4.01", "Si -0.01 1.31 4.01", "Co 3.99 3.18 4.30", "Si 2.66 5.04 4.56", "Si 0.00 5.04 4.56", "Co -1.33 6.92 4.75", "Si 0.02 8.78 4.95", "Si 2.64 8.78 4.95", "Co -1.33 10.63 5.23", "Si 2.66 12.49 5.54", "Si 0.00 12.49 5.54", "Co 1.33 1.06 5.85", "Si 0.01 2.92 6.15", "Si 2.65 2.92 6.15", "Co 1.33 4.78 6.43", "Si 0.00 6.64 6.62", "Si 2.66 6.64 6.62", "Co 1.33 8.51 6.82", "Si 2.65 10.37 7.09", "Si 0.01 10.37 7.09", "Co 1.33 12.23 7.39", "Si 0.00 0.80 7.71", "Si 2.66 0.80 7.71", "Co 3.99 2.66 8.02", "Si 2.64 4.51 8.29", "Si 0.02 4.51 8.29", "Co 3.99 6.37 8.49", "Si 0.00 8.25 8.69", "Si 2.66 8.25 8.69", "Co -1.33 10.11 8.94", "Si -0.01 11.98 9.24", "Si 2.67 11.98 9.24", "Co 1.33 0.56 9.58", "Si 2.68 2.39 9.87", "Si -0.02 2.39 9.87", "Co 1.33 4.23 10.22", "Si 2.68 6.10 10.34", "Si -0.02 6.10 10.34", "Co 1.33 7.98 10.54", "Si 2.65 9.87 10.78", "Si 0.01 9.87 10.78", "Co 1.33 11.75 11.09", "Si 2.68 13.59 11.43", "Si -0.02 13.59 11.43", "Co 3.99 2.15 11.81", "Si 0.03 3.98 12.06", "Si 2.63 3.98 12.06", "Co 3.99 5.82 12.30", "Si -0.01 7.71 12.34", "Si 2.67 7.71 12.34", "Co -1.33 9.62 12.66", "Si 0.05 11.51 12.91", "Si 2.61 11.51 12.91", "Co -1.33 13.28 13.35", "Si 2.58 1.92 13.57", "Si 0.08 1.92 13.57", "Si 2.63 5.63 14.06", "Si 0.03 5.63 14.06", "Co 1.33 7.48 14.25", "Si 2.54 9.32 14.27", "Si 0.12 9.32 14.27", "Co 1.33 3.66 14.48", "Co 1.33 13.95 14.85", "Co -1.33 11.16 14.85", "Co 1.33 11.24 14.90", "Si 0.00 2.06 16.12", "Si 2.66 2.06 16.12", "Si 0.01 7.25 16.17", "Si 2.65 7.25 16.17", "Si 2.72 12.70 16.19", "Si -0.06 12.70 16.19", "Si 2.61 4.64 16.26", "Si 0.05 4.64 16.26", "Si 2.77 10.07 16.50", "Si -0.11 10.07 16.50", "Co 3.99 3.38 17.46", "Co -1.33 14.06 17.47", "Co 1.33 11.33 17.56", "Co -1.33 8.54 17.57", "Co 1.33 6.01 17.58", "Si -0.02 2.04 18.86", "Si 2.67 2.04 18.86", "Si -0.01 12.71 18.87", "Si 2.67 12.71 18.87", "Si -0.01 4.65 18.92", "Si 2.66 4.65 18.92", "Si 2.63 7.31 18.96", "Si 0.02 7.31 18.96", "Si 2.67 9.98 18.98", "Si -0.01 9.98 18.98", "Co -1.33 11.36 20.21", "Co 1.33 14.00 20.21", "Co 1.33 3.32 20.22", "Co 3.99 5.98 20.25", "Co 1.33 8.68 20.25", "Si 0.00 4.65 21.56", "Si 2.66 4.65 21.56", "Si 0.00 12.67 21.57", "Si 2.65 12.67 21.57", "Si 2.67 7.34 21.57", "Si -0.01 7.34 21.57", "Si 2.65 2.01 21.58", "Si 0.00 2.01 21.58", "Si 2.66 10.03 21.58", "Si 0.00 10.03 21.58", "Co 1.33 6.00 22.89", "Co -1.33 8.70 22.90", "Co 1.33 11.36 22.92", "Co -1.33 13.97 22.93", "Co 3.99 3.32 22.94", "Si -0.01 4.70 24.16", "Si 2.67 4.70 24.16", "Si 0.02 7.38 24.18", "Si 2.63 7.38 24.18", "Si 2.66 10.03 24.22", "Si -0.01 10.03 24.22", "Si 2.67 1.97 24.27", "Si -0.01 1.97 24.27", "Si 2.67 12.64 24.28", "Si -0.02 12.64 24.28", "Co 1.33 8.68 25.57", "Co 3.99 6.14 25.58", "Co 1.33 3.35 25.59", "Co 1.33 13.92 25.68", "Co -1.33 11.31 25.69", "Si -0.11 4.61 26.65", "Si 2.77 4.61 26.65", "Si 0.05 10.04 26.89", "Si 2.61 10.04 26.89", "Si -0.06 1.99 26.95", "Si 2.72 1.99 26.95", "Si 2.65 7.43 26.98", "Si 0.01 7.43 26.98", "Si 2.66 12.62 27.02", "Si 0.00 12.62 27.02", "Co 1.33 3.44 28.25", "Co 3.99 3.52 28.29", "Co -1.33 14.02 28.29", "Co 1.33 11.03 28.67", "Si 0.12 5.36 28.88", "Si 2.54 5.36 28.88", "Co 1.33 7.20 28.90", "Si 0.03 9.06 29.09", "Si 2.63 9.06 29.09", "Si 0.08 12.77 29.58", "Si 2.58 12.77 29.58", "Co 3.99 1.40 29.80"]}, "notes_on_the_results": {"doubts": ["So one of another composition may be lower.", "In r²SCAN the cleaved cell is spin-polarised."]}, "run_times": ["search for the boundary's low forms, on the learned potential NEP89 (in LAMMPS) and the learned potential PET-MAD, 4 runs: 1,393 to 1,871 s each on 16 vCPUs (AMD EPYC).", "r²SCAN relaxation of the bulk, in our DFT code (3 atoms): 19 s on 16 vCPUs (AMD EPYC).", "r²SCAN relaxation of one form of the boundary, with single points of it and of the perfect crystal, in our DFT code, 8 runs (144 to 168 atoms): 215 to 2,213 s each on 32 vCPUs (AMD EPYC, AMD EPYC 9755, Intel Xeon).", "r²SCAN single points of the bicrystal and the perfect crystal, in our DFT code (168 atoms): 2,144 s on 32 vCPUs (AMD EPYC).", "search for the weakest cut, on the learned potential PET-MAD, 2 runs (168 atoms): 199 to 218 s each on 16 vCPUs (AMD EPYC).", "r²SCAN relaxation and single point of the cleaved cell, in our DFT code, 2 runs (168 atoms): 7,674 to 12,898 s each on 32 vCPUs (AMD EPYC, AMD EPYC 9755).", "r²SCAN single points of the bicrystal and the perfect crystal, in our DFT code, 3 runs (144 to 168 atoms): 91 to 167 s each on one H100.", "r²SCAN relaxation and single point of the cleaved cell, in our DFT code, 4 runs (18 to 168 atoms): 31 to 207 s each on one H100.", "PBEsol relaxation of the bulk, in our DFT code (3 atoms): 15 s on 16 vCPUs (AMD EPYC).", "PBEsol single points of the bicrystal and the perfect crystal, in our DFT code (168 atoms): 57 s on one H100.", "PBEsol single point of the cleaved cell, in our DFT code (168 atoms): 50 s on one H100.", "RPBE relaxation of the bulk, in our DFT code (3 atoms): 15 s on 16 vCPUs (AMD EPYC).", "RPBE single points of the bicrystal and the perfect crystal, in our DFT code (168 atoms): 97 s on one H100.", "RPBE single point of the cleaved cell, in our DFT code (168 atoms): 82 s on one H100.", "search for the perfect crystal's weakest flat cut, on the learned potential PET-MAD (81 atoms): 58 s on 8 vCPUs (AMD EPYC)."]}